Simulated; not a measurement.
{"formula": "LiLuF4", "space_group": "I4_1/a", "property": "the elastic constants, and the bulk, shear and Young's moduli", "method": {"name": "small strains, starting from the crystal as relaxed in vdW-DF3-opt2", "program": "VASP 6.6.1", "run_in": "vdW-DF3-opt2", "as_run": ["VASP strained the relaxed crystal, in vdW-DF3-opt2."], "in_general": "The cell is strained slightly along each independent direction, its atoms are relaxed, and the elastic constants are read from the stresses, in the ground state's own method and magnetic order. The moduli are Hill's means for a dense polycrystal at 0 K. They say how a perfect crystal gives at first, and nothing of when it yields or breaks. Our DFT code, VASP or ABINIT gives the forces and stresses, and our own scripts fit the constants to them. Outside our DFT code they also relax the atoms, and they correct VASP's stress for its cutoff."}, "notes": ["VASP strained the relaxed crystal, in vdW-DF3-opt2."], "structure": {"origin_choice": 2, "cell": {"a": 5.13, "c": 10.562}, "sites": [["Li", "4a", 0, 0.25, 0.125], ["Lu", "4b", 0, 0.25, 0.625], ["F", "16f", 0.1667, 0.0323, 0.7941]], "relaxed_in": "vdW-DF3-opt2", "starting_structure": "a guess, made by putting other elements into another crystal's structure, and relaxing or resizing it with learned potentials"}, "values": {"bulk_modulus_in_GPa": 90, "shear_modulus_in_GPa": 35, "Young's_modulus_in_GPa": 93}, "notes_on_the_results": {"notes": ["Elastic constants in GPa (atoms relaxed under strains of about 1%, x along a and y in the plane of a and b): C₁₁ = 134, C₁₂ = 56.5, C₁₃ = 65.6, C₃₃ = 173, C₄₄ = 40.6, C₆₆ = 22.8, C₁₆ = 12.0.", "A polycrystal, by Hill's mean: bulk modulus 89.7 GPa, shear modulus 35.0 GPa, Young's modulus 92.8 GPa, Poisson's ratio 0.33."]}, "run_times": {"this_calculation": ["The learned potential PET-OMat, finite-difference Hessian to precondition DFT's relaxation, 5 runs (12 atoms): 9 to 12 s each on 4 vCPUs (Intel Xeon), summing to 48 s.", "VASP, vdW-DF3-opt2 relaxation in a fixed cell for the elastic constants, 5 runs (12 atoms, 128 k-points): from 73 s (2 steps) to 8.2 min (4 steps) on 16 vCPUs, summing to 23 min.", "Together these used 6.3 vCPU-hours."]}}